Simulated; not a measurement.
{"title": "F dissolved in W, between its sites and at its vacancies", "series": ["F in elemental metals, at vacancies", "F in elemental metals, between the sites", "Light impurities in W, at vacancies", "Light impurities in W, between the sites"], "method": "Plane-wave PAW DFT in VASP 6.6.1, in a neutral periodic cell of the ideal crystal, of fixed size, with no spin–orbit coupling. The supercells have no spin, though PBEsol tested the guest's main structures for a moment. The learned potentials PET-MAD-S 1.6 and PET-OMAD-S 1.0 proposed structures and shaped the optimiser's steps, and give none of the values. r²SCAN relaxed them with quicker settings: a coarse 2×2×2 k-mesh, a smearing of 0.2 eV, a cutoff of 400 eV, and softer PAW datasets, some with fewer semicore shells. Those also gave the guest's force constants, by central differences with the host held still. Its final energies are single points at 500 eV, with the recommended or harder datasets, on a 5×5×5 mesh in the coarse mesh's density (Harris's energy), extrapolated from a smearing of 0.1 eV to none. For those each structure was given any symmetry that it had within 0.1 Å, and stretched to those datasets' lattice, which was relaxed at 800 eV. r²SCAN+rVV10, PBEsol and RPBE gave single points at those structures on the coarse mesh, stretched to each one's own lattice (for r²SCAN+rVV10 only to first order, by the pressure), and take r²SCAN's correction for the mesh and its force constants. Each relaxed its own gases and elements.", "search": "Each potential relaxed the guest from starts all over the crystal and within 2.8 Å of each vacancy, and shook the lowest forms. r²SCAN screened the unlike low ones by single points, and relaxed the likeliest. A lower form can be missed, and the guest meets no other defect or guest. Twenty random cases were searched again, harder and from another seed but with the same potentials. They gave no lower interstitial, and one trap that was 0.04 eV lower. ", "definitions": "A solution energy is that of putting one guest atom in the crystal, in the lowest form found, and is positive where that costs energy. It's static unless it has the zero-point energies, of the guest and the gas alone. At a vacancy the guest may take the empty site or lie beside it, and the removed atom joins the host. A binding energy is that gained when an interstitial guest meets a vacancy that is already there. A solubility is the guests per host atom in equilibrium with 1 bar of each named gas, for an ideal gas and guests that don't meet. Above about −2 it only says how far the guest's activity must fall for the solution to be dilute, and any compound that the guest forms with the host would cap it. Values at a temperature count the guest's own harmonic vibrations and its equivalent places, but not the host's vibrations, expansion, melting or changes of phase, which can be worth a decade or two. A relaxation volume is the defect's swelling of the crystal at a fixed shape: the rise in the cell's pressure times its volume, over the bulk modulus for an even scaling of the perfect crystal. A free crystal's can differ much where the crystal is anisotropic or its atoms shift under pressure, and a small one even in sign. The strain energy is roughly what the even swelling would release, and hasn't been taken off.", "known_errors": "We found no sound measurement for this sort of guest and host, so these values are unchecked. In tests, a still finer mesh moved solution and binding energies by up to 0.07 eV (6%) in eight cases, harder datasets at 600 eV by up to 0.04 eV (1%) in six, and a self-consistent density moved five solution energies by up to 0.03 eV (1%). Seventeen metals' vacancies were within 3% of a second program's. The fine mesh's own correction can be 0.6 eV (20 to 60%), so the other methods, which borrow it, aren't wholly independent. The cell's size wasn't tested. Relaxation volumes come from the coarse mesh, and were up to 12% off for five interstitials, and probably about 20% for copper's vacancy, though one doubtful test gave 50%.", "host": {"name": "W", "structure": "body-centred cubic", "space_group": "Im-3m (229)", "r²SCAN lattice constants, Å": [3.173, 3.173, 3.173], "r²SCAN bulk modulus, under a uniform stretch with no relaxation, GPa": 321, "supercell": "108 sites, about 13 Å or more from their images"}, "forms": {"as an interstitial": {"solution energy, eV": {"from F₂ gas": {"static": {"r²SCAN": 2.87, "r²SCAN+rVV10": 2.84, "PBEsol": 2.92, "RPBE": 3.3}, "with zero-point energies": {"r²SCAN": 2.94, "r²SCAN+rVV10": 2.9, "PBEsol": 2.99, "RPBE": 3.37}}, "from HF, leaving H₂": {"static": {"r²SCAN": 5.7, "r²SCAN+rVV10": 5.66, "PBEsol": 5.72, "RPBE": 6.0}, "with zero-point energies": {"r²SCAN": 5.68, "r²SCAN+rVV10": 5.64, "PBEsol": 5.71, "RPBE": 5.99}}}, "agreement": "r²SCAN, r²SCAN+rVV10, PBEsol and RPBE put the static solution energy from F₂ gas from 2.84 to 3.30 eV, a spread of 16% of r²SCAN's value.", "log₁₀ of the solubility in this form": {"under F₂": {"100 °C": {"r²SCAN": -43.4, "r²SCAN+rVV10": -42.9, "PBEsol": -44.1, "RPBE": -49.3}, "400 °C": {"r²SCAN": -25.8, "r²SCAN+rVV10": -25.6, "PBEsol": -26.2, "RPBE": -29.1}, "800 °C": {"r²SCAN": -17.7, "r²SCAN+rVV10": -17.5, "PBEsol": -17.9, "RPBE": -19.7}}, "under HF and H₂": {"100 °C": {"r²SCAN": -80.8, "r²SCAN+rVV10": -80.3, "PBEsol": -81.2, "RPBE": -85.0}, "400 °C": {"r²SCAN": -46.7, "r²SCAN+rVV10": -46.4, "PBEsol": -46.9, "RPBE": -49.1}, "800 °C": {"r²SCAN": -30.9, "r²SCAN+rVV10": -30.7, "PBEsol": -31.0, "RPBE": -32.3}}}, "r²SCAN's lowest form": {"form": "The guest lies 1.77 Å from the nearest site, which is one of W.", "guest's nearest atoms' distances, Å": {"W": [2.02, 2.02, 2.02, 2.02]}, "guest's Bader charge, e": -0.84, "guest's Bader volume, Å³": 6.9, "quanta of the guest's vibrations, meV": [49, 73, 73], "relaxation volume, Å³": 11.0, "strain energy of the fixed cell, eV": 0.07, "atoms around the guest (x y z from it, Å)": "W 0.00 -1.81 -0.90; W -1.81 0.00 0.90; W 0.00 1.81 -0.90; W 1.81 0.00 0.90; W 0.00 1.60 2.43; W 0.00 -1.60 2.43; W 1.60 0.00 -2.43; W -1.60 0.00 -2.43"}}, "at a vacancy": {"lone vacancy's formation energy, eV": {"r²SCAN": 3.56, "r²SCAN+rVV10": 3.71, "PBEsol": 3.41, "RPBE": 3.23}, "solution energy, with the making of the vacancy, eV": {"from F₂ gas": {"static": {"r²SCAN": 2.23, "r²SCAN+rVV10": 2.25, "PBEsol": 2.2, "RPBE": 2.48}, "with zero-point energies": {"r²SCAN": 2.24, "r²SCAN+rVV10": 2.25, "PBEsol": 2.2, "RPBE": 2.49}}, "from HF, leaving H₂": {"static": {"r²SCAN": 5.05, "r²SCAN+rVV10": 5.07, "PBEsol": 5.0, "RPBE": 5.17}, "with zero-point energies": {"r²SCAN": 4.98, "r²SCAN+rVV10": 4.99, "PBEsol": 4.92, "RPBE": 5.1}}}, "binding energy, eV": {"static": {"r²SCAN": 4.21, "r²SCAN+rVV10": 4.3, "PBEsol": 4.14, "RPBE": 4.05}, "with zero-point energies": {"r²SCAN": 4.26, "r²SCAN+rVV10": 4.36, "PBEsol": 4.2, "RPBE": 4.11}}, "agreement": "r²SCAN, r²SCAN+rVV10, PBEsol and RPBE put the static binding energy from 4.05 to 4.30 eV, a spread of 6% of r²SCAN's value.", "log₁₀ of the vacancies per host atom that would trap half of the guests": {"100 °C": {"r²SCAN": -58.2, "r²SCAN+rVV10": -59.5, "PBEsol": -57.3, "RPBE": -56.2}, "400 °C": {"r²SCAN": -32.8, "r²SCAN+rVV10": -33.5, "PBEsol": -32.3, "RPBE": -31.7}, "800 °C": {"r²SCAN": -21.0, "r²SCAN+rVV10": -21.5, "PBEsol": -20.7, "RPBE": -20.3}}, "log₁₀ of the solubility in this form, with vacancies in equilibrium": {"under F₂": {"100 °C": {"r²SCAN": -33.3, "r²SCAN+rVV10": -33.5, "PBEsol": -32.8, "RPBE": -36.7}, "400 °C": {"r²SCAN": -19.7, "r²SCAN+rVV10": -19.9, "PBEsol": -19.5, "RPBE": -21.6}, "800 °C": {"r²SCAN": -13.4, "r²SCAN+rVV10": -13.4, "PBEsol": -13.2, "RPBE": -14.6}}, "under HF and H₂": {"100 °C": {"r²SCAN": -70.7, "r²SCAN+rVV10": -70.9, "PBEsol": -70.0, "RPBE": -72.4}, "400 °C": {"r²SCAN": -40.6, "r²SCAN+rVV10": -40.7, "PBEsol": -40.2, "RPBE": -41.6}, "800 °C": {"r²SCAN": -26.6, "r²SCAN+rVV10": -26.6, "PBEsol": -26.3, "RPBE": -27.2}}}, "in r²SCAN": {"form": "The guest lies 1.03 Å from the nearest site, which is one of W. Site with no atom of its own within 0.7 Å: W (1.0 Å from the guest).", "guest's nearest atoms' distances, Å": {"W": [2.21, 2.35, 2.35, 2.35, 2.35]}, "guest's Bader charge, e": -0.79, "guest's Bader volume, Å³": 9.0, "quanta of the guest's vibrations, meV": [19, 19, 40], "relaxation volume, Å³": -2.3, "strain energy of the fixed cell, eV": 0.0, "atoms around the guest (x y z from it, Å)": "W 0.00 2.21 0.00; W -1.62 0.52 1.62; W 1.62 0.52 -1.62; W -1.62 0.52 -1.62; W 1.62 0.52 1.62; W -3.18 -1.05 0.00; W 0.00 -1.05 3.18; W 3.18 -1.05 0.00; W 0.00 -1.05 -3.18; W -1.58 -2.60 -1.58; W 1.58 -2.60 1.58; W -1.58 -2.60 1.58; W 1.58 -2.60 -1.58"}}}, "run_times": ["a perfect crystal, relaxed in r²SCAN in VASP, 3 runs (1 atoms): 56 to 120 s each on 32 vCPUs (AMD EPYC).", "a perfect crystal, relaxed in PBEsol in VASP, 2 runs (1 atoms): 42 to 55 s each on 32 vCPUs (AMD EPYC).", "a perfect crystal, relaxed in RPBE in VASP, 2 runs (1 atoms): 82 to 168 s each on 32 vCPUs (AMD EPYC, Intel Xeon).", "a perfect crystal, relaxed in r²SCAN+rVV10 in VASP, 2 runs (1 atoms): 68 to 73 s each on 32 vCPUs (AMD EPYC).", "a reference gas, relaxed in r²SCAN in VASP, with its vibrations, 3 runs (2 atoms): 197 to 355 s each on 16 vCPUs (AMD EPYC, Intel Xeon).", "a reference gas, relaxed in PBEsol in VASP, with its vibrations, 3 runs (2 atoms): 142 to 195 s each on 16 vCPUs (AMD EPYC, Intel Xeon).", "a reference gas, relaxed in RPBE in VASP, with its vibrations, 3 runs (2 atoms): 90 to 153 s each on 16 vCPUs (AMD EPYC).", "a reference gas, relaxed in r²SCAN+rVV10 in VASP, with its vibrations, 3 runs (2 atoms): 550 to 829 s each on 16 vCPUs (AMD EPYC).", "single points in r²SCAN and r²SCAN+rVV10 in VASP, with Bader charges by critic2, and r²SCAN's levels on the fine mesh, 5 runs (107 to 109 atoms): 2,873 to 8,099 s each on 32 vCPUs (AMD EPYC, Intel Xeon).", "a PBEsol single point in VASP, on the coarse mesh, 5 runs (107 to 109 atoms): 951 to 1,654 s each on 16 vCPUs (AMD EPYC, Intel Xeon).", "a RPBE single point in VASP, on the coarse mesh, 5 runs (107 to 109 atoms): 1,051 to 1,617 s each on 16 vCPUs (AMD EPYC, Intel Xeon).", "a search for forms and paths with the learned potential PET-MAD-S 1.6, which only proposes structures (109 atoms): 1,058 s on 8 vCPUs (AMD EPYC).", "a search for forms and paths with the learned potential PET-OMAD-S 1.0, which only proposes structures (109 atoms): 1,442 s on 8 vCPUs (AMD EPYC).", "the choice of the next runs, with any further paths from the learned potential PET-MAD-S 1.6, 3 runs: 2 to 3 s each on 4 vCPUs (AMD EPYC).", "a r²SCAN single point in VASP, to screen a proposed structure, 4 runs (107 to 109 atoms): 1,501 to 2,029 s each on 16 vCPUs (AMD EPYC).", "a r²SCAN relaxation in VASP, with the guest's force constants, 2 runs (108 to 109 atoms): 4,738 to 6,984 s each on 32 vCPUs (AMD EPYC).", "a r²SCAN search for a saddle in VASP, with the guest's force constants and a descent to its ends (109 atoms): 4,823 s on 32 vCPUs (AMD EPYC).", "PBEsol single points in VASP, with and without spin, 3 runs (108 to 109 atoms): 2,170 to 3,113 s each on 16 vCPUs (Intel Xeon).", "a search for single sites' forms with the learned potential PET-MAD-S 1.6, which only proposes structures (107 atoms): 116 s on 4 vCPUs (AMD EPYC).", "a search for single sites' forms with the learned potential PET-OMat-S 1.0, which only proposes structures (107 atoms): 89 s on 4 vCPUs (AMD EPYC).", "a r²SCAN relaxation in VASP (107 atoms): 1,714 s on 32 vCPUs (AMD EPYC).", "a search for the guest's forms at a vacancy with the learned potential PET-MAD-S 1.6, which only proposes structures (108 atoms): 302 s on 8 vCPUs (AMD EPYC).", "a search for the guest's forms at a vacancy with the learned potential PET-OMAD-S 1.0, which only proposes structures (108 atoms): 516 s on 8 vCPUs (AMD EPYC)."]}